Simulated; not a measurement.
{"material": "Cmcm InVO₄(010) on P2₁2₁2₁ BaGeO₃(001)", "family": "junctions of semiconductors and insulators", "design": {"substrate": "BaGeO3", "film": "InVO4", "fit": 1}, "method": "One abrupt interface between two stoichiometric slabs in vacuum, at 0 K, with the film strained to the substrate. Indices are on the axes of each space group's standard setting. Each crystal was relaxed beforehand in r²SCAN+rVV10 in VASP. The learned potential PET-MAD ranked its faces and endings, and with D3 chose the arrangement, and but for magnetic metals and some other magnets set the film's thinning and inner displacements and each slab's far face, which DFT holds as they are. r²SCAN+rVV10 in our DFT code (PAW, 480 eV, dipole correction) relaxed up to 6 Å on each side of the interface, and the same atoms of each slab alone, for up to three pairs of endings. The values are those of the pair with the highest work of separation less the cost of its two cuts, which is the potential's less what the bare slabs gain in DFT. Band edges are those of the unstrained bulk crystals in HSE06, plus any spin–orbit shift from r²SCAN in VASP, lined up by the atoms' potentials in each slab's middle, and followed to the interface along any field there.", "check_against_measurements": {"summary": "The valence offsets were compared with published measurements on 103 pairs, whatever face was measured, and the conduction offsets on 40, many of them derived from measured gaps. They were 0.91 and 0.93 eV off (root mean square). Half of the valence offsets were within 0.38 eV, but 19 missed by over 1 eV, and the worst by 3.9 eV. Sorted afterwards, those with a face that is said to be made neutral by a partly filled plane, or with a warning of a field, did no better than predicting no change, and those with a gap of over 6 eV were about 1.2 eV off. The work and the dipole are unchecked. About a fifth of the library was added after this comparison: most of its magnets, ordered alloys and semimetals, every crystal of over 24 atoms, and those with Pr, Nd or a noble gas.", "properties": {"valence offset": {"bar": "missed, with a mean error in a change of 0.92 eV, against a bar of 0.35 and 1.76 for predicting no change", "least_change_taken_as_resolved": "0.95 eV"}, "conduction offset": {"bar": "missed, with a mean error in a change of 0.70 eV, against a bar of 0.35 and 1.42 for predicting no change", "least_change_taken_as_resolved": "0.95 eV"}}}, "warnings": ["Nothing tests how far the two crystals would react in time, or whether this interface could be grown. Other faces, endings or oxygen contents can give very different values."], "caution": "Some of these results are doubtful; see the notes after them.", "substrate": {"formula": "BaGeO3", "space_group": "P2_12_12_1", "lattice_lengths_A": [4.594, 5.7, 12.793], "face": "(001)", "cells_in_the_ending": 1, "outer_planes_before_relaxing": "O, Ba at 0.5 Å, GeO at 1.2 Å, O at 1.6 Å", "on_the_relaxed_bare_face": "each element's outermost atom lies at a depth of 0.0 Å for O, 0.4 Å for Ba and 1.1 Å for Ge", "hse06_gap_eV": 5.51, "r2scan_rvv10_gap_without_spin_orbit_coupling_eV": 4.32, "spin_orbit_coupling_included": true, "bare_ionisation_energy_eV": 6.62, "bare_electron_affinity_eV": 1.11}, "film": {"formula": "InVO4", "space_group": "Cmcm", "lattice_lengths_A": [5.751, 8.446, 6.621], "face": "(010)", "cells_in_the_ending": 1, "outer_planes_before_relaxing": "O₂, V at 0.9 Å, In₂O₂ at 2.0 Å, O₂ at 2.3 Å", "on_the_relaxed_bare_face": "each element's outermost atom lies at a depth of 0.0 Å for O, 1.6 Å for V and 2.7 Å for In", "note": "The lattice lengths are the unstrained crystal's, and the bare levels the strained film's.", "hse06_gap_eV": 4.65, "r2scan_rvv10_gap_without_spin_orbit_coupling_eV": 3.53, "spin_orbit_coupling_included": true, "bare_ionisation_energy_eV": 9.81, "bare_electron_affinity_eV": 5.16}, "fit": "2 cells of InVO₄(010) on 3 of BaGeO₃(001), with [100] along [010], in 78.6 Å² and 210 atoms; the film is strained by +4.1% and −0.9% in the plane and −0.6% along its normal", "values": {"valence_offset_eV": 0.18, "conduction_offset_eV": -0.67, "work_of_separation_J_per_m2": 0.86, "shortest_distance_across_A": 2.16, "interface_dipole_eV": 3.37, "alignment": "straddling (type I), with the lower conduction edge in InVO₄ and the higher valence edge in InVO₄"}, "standard_errors": {}, "definitions": {"valence_offset_eV": "The film's valence edge less the substrate's.", "conduction_offset_eV": "The film's conduction edge less the substrate's.", "work_of_separation_J_per_m2": "The energy to part the interface into two relaxed slabs, with the film still strained.", "shortest_distance_across_A": "The shortest distance between an atom of the substrate and one of the film.", "interface_dipole_eV": "How far joining raises the film's levels against the substrate's, from where a common vacuum level puts them."}, "search": ["the learned potential PET-MAD, with D3's dispersion, relaxed 32 placings, and has a work of separation of 0.79 J/m² for this one", "BaGeO₃ ends, before relaxing and in one cell of its face, in O, Ba at 0.5 Å, GeO at 1.2 Å, O at 1.6 Å", "InVO₄ ends, before relaxing and in one cell of its face, in O₂, V at 0.9 Å, In₂O₂ at 2.0 Å, O₂ at 2.3 Å"], "other_endings": [], "bonding": "shortest distance across 2.16 Å (In–O, the film's atom first); contacts within 1.17 times their covalent radii and 0.7 Å of both atoms' shortest: In–O 3.8 per nm² at 2.16–2.22 Å, O–Ba 10.2 per nm² at 2.56–3.23 Å, V–Ba 1.3 per nm² at 3.11 Å", "structure": {"cell_A": [[0.0, 5.7, 0.0], [-13.781, 0.0, 0.0], [0.0, 0.0, 51.84]], "symbols": "O Ba O Ge O O Ge O Ba O O Ba O Ge O O Ge O Ba O O Ba O Ge O O Ge O Ba O O Ba O Ge O O Ge O Ba O O Ba O Ge O O Ge O Ba O O Ba O Ge O O Ge O Ba O O Ba O Ge O O Ge O Ba O O Ba O Ge O O Ge O Ba O O Ba O Ge O O Ge O Ba O O O V O O In In O O V O O O O V O O In In O O V O O O O V O O In In O O V O O O O V O O In In O O V O O O O V O O In In O O V O O O O V O O In In O O V O O O O V O O In In O O V O O O O V O O In In O O V O O O O V O O In In O O V O O O O V O O In In O O V O O", "substrate_atoms": 90, "positions_from_the_learned_potential_A": [[-8.11, 5.24, 6.72], [-5.88, 1.01, 7.13], [-8.11, 2.3, 7.65], [-8.4, 3.98, 7.84], [-5.61, 4.01, 8.18], [-7.91, 4.43, 9.54], [-6.13, 4.56, 9.8], [-5.83, 0.57, 9.89], [-8.19, 1.8, 10.61], [-5.78, 3.5, 11.11], [-8.02, 0.64, 12.98], [-5.63, 4.67, 13.46], [-7.99, 3.45, 14.11], [-7.7, 1.75, 14.26], [-5.92, 1.65, 14.58], [-8.21, 1.2, 15.9], [-5.4, 1.1, 16.22], [-5.69, 5.1, 16.37], [-7.93, 3.88, 17.03], [-5.72, 2.21, 17.5], [-8.1, 4.93, 19.45], [-5.92, 0.95, 19.76], [-8.11, 2.15, 20.53], [-8.4, 3.84, 20.75], [-5.55, 3.7, 21.11], [-7.82, 4.37, 22.38], [-6.05, 4.53, 22.64], [-5.77, 0.5, 22.34], [-8.01, 1.61, 23.44], [-5.77, 3.55, 24.05], [-3.52, 5.24, 6.72], [-1.29, 1.01, 7.13], [-3.52, 2.3, 7.65], [-3.81, 3.98, 7.84], [-1.01, 4.01, 8.18], [-3.31, 4.43, 9.54], [-1.53, 4.56, 9.8], [-1.24, 0.57, 9.89], [-3.6, 1.8, 10.61], [-1.19, 3.5, 11.11], [-3.42, 0.64, 12.98], [-1.04, 4.67, 13.46], [-3.4, 3.45, 14.11], [-3.11, 1.75, 14.26], [-1.32, 1.65, 14.58], [-3.62, 1.2, 15.9], [-0.81, 1.1, 16.22], [-1.1, 5.1, 16.37], [-3.34, 3.88, 17.03], [-1.13, 2.21, 17.5], [-3.58, 5.04, 19.37], [-1.21, 0.94, 19.83], [-3.41, 2.23, 20.31], [-3.83, 3.88, 20.6], [-0.91, 3.86, 21.23], [-3.33, 4.45, 22.23], [-1.6, 4.59, 22.72], [-1.25, 0.56, 22.6], [-3.65, 1.76, 23.05], [-1.44, 3.49, 24.06], [-12.7, 5.24, 6.72], [-10.48, 1.01, 7.13], [-12.71, 2.3, 7.65], [-13.0, 3.98, 7.84], [-10.2, 4.01, 8.18], [-12.5, 4.43, 9.54], [-10.72, 4.56, 9.8], [-10.43, 0.57, 9.89], [-12.78, 1.8, 10.61], [-10.38, 3.5, 11.11], [-12.61, 0.64, 12.98], [-10.23, 4.67, 13.46], [-12.59, 3.45, 14.11], [-12.29, 1.75, 14.26], [-10.51, 1.65, 14.58], [-12.81, 1.2, 15.9], [-10.0, 1.1, 16.22], [-10.29, 5.1, 16.37], [-12.52, 3.88, 17.03], [-10.31, 2.21, 17.5], [-12.67, 4.95, 19.52], [-10.43, 0.95, 19.92], [-12.67, 2.17, 20.57], [-12.92, 3.86, 20.82], [-10.14, 3.92, 21.2], [-12.36, 4.3, 22.49], [-10.59, 4.62, 22.82], [-10.38, 0.62, 22.61], [-12.94, 1.76, 23.35], [-9.97, 3.62, 24.12], [-8.88, 0.69, 45.08], [-6.19, 0.7, 45.12], [-7.52, 0.69, 44.21], [-7.51, 2.24, 43.18], [-7.51, 4.83, 43.2], [-9.18, 3.54, 42.92], [-12.73, 3.54, 42.92], [-10.95, 4.86, 42.87], [-10.95, 2.22, 42.88], [-10.95, 0.69, 41.93], [-9.6, 0.69, 40.96], [-12.3, 0.7, 40.96], [-8.92, 3.53, 40.83], [-6.1, 3.56, 40.83], [-7.51, 3.54, 39.95], [-7.53, 5.02, 39.01], [-7.49, 2.06, 39.02], [-9.23, 0.69, 38.82], [-12.68, 0.69, 38.82], [-10.94, 2.06, 38.63], [-10.97, 5.03, 38.63], [-10.95, 3.54, 37.67], [-9.59, 3.6, 36.72], [-12.32, 3.49, 36.71], [-8.87, 0.63, 36.74], [-6.14, 0.75, 36.73], [-7.51, 0.69, 35.78], [-7.53, 2.17, 34.82], [-7.49, 4.91, 34.82], [-9.23, 3.54, 34.63], [-12.68, 3.54, 34.63], [-10.94, 4.91, 34.43], [-10.97, 2.18, 34.44], [-10.95, 0.69, 33.47], [-9.59, 0.75, 32.52], [-12.32, 0.64, 32.52], [-8.87, 3.48, 32.54], [-6.14, 3.6, 32.54], [-7.51, 3.54, 31.58], [-7.53, 5.02, 30.62], [-7.49, 2.06, 30.62], [-9.23, 0.69, 30.43], [-12.68, 0.69, 30.43], [-10.94, 2.06, 30.24], [-10.97, 5.03, 30.24], [-10.98, 3.53, 29.3], [-9.63, 3.39, 28.33], [-12.54, 3.46, 28.67], [-9.0, 0.75, 28.3], [-6.35, 0.82, 28.31], [-7.66, 0.78, 27.31], [-7.67, 2.29, 26.28], [-7.61, 4.91, 26.46], [-9.42, 3.72, 26.21], [-12.81, 3.86, 26.66], [-11.05, 5.07, 27.15], [-11.4, 2.39, 26.14], [-11.06, 0.64, 25.97], [-9.55, 0.57, 25.33], [-12.17, 5.61, 24.93], [-1.99, 0.69, 45.08], [-13.08, 0.7, 45.12], [-0.63, 0.69, 44.21], [-0.62, 2.24, 43.18], [-0.61, 4.83, 43.2], [-2.29, 3.54, 42.92], [-5.83, 3.54, 42.92], [-4.06, 4.86, 42.87], [-4.06, 2.22, 42.88], [-4.06, 0.69, 41.93], [-2.71, 0.69, 40.96], [-5.41, 0.7, 40.96], [-2.03, 3.53, 40.83], [-12.99, 3.56, 40.83], [-0.62, 3.54, 39.95], [-0.64, 5.02, 39.01], [-0.6, 2.06, 39.02], [-2.34, 0.69, 38.82], [-5.78, 0.69, 38.82], [-4.05, 2.06, 38.63], [-4.08, 5.03, 38.63], [-4.06, 3.54, 37.67], [-2.7, 3.6, 36.72], [-5.43, 3.49, 36.71], [-1.98, 0.63, 36.74], [-13.04, 0.75, 36.73], [-0.62, 0.69, 35.78], [-0.64, 2.17, 34.82], [-0.6, 4.91, 34.82], [-2.34, 3.54, 34.63], [-5.78, 3.54, 34.63], [-4.05, 4.91, 34.43], [-4.08, 2.18, 34.44], [-4.06, 0.69, 33.47], [-2.7, 0.75, 32.52], [-5.43, 0.64, 32.52], [-1.98, 3.48, 32.54], [-13.04, 3.6, 32.54], [-0.62, 3.54, 31.58], [-0.64, 5.02, 30.62], [-0.6, 2.06, 30.62], [-2.34, 0.69, 30.43], [-5.78, 0.69, 30.43], [-4.05, 2.06, 30.24], [-4.08, 5.03, 30.24], [-4.08, 3.54, 29.23], [-2.72, 3.58, 28.26], [-5.52, 3.35, 28.41], [-2.08, 0.85, 28.31], [-13.11, 0.8, 28.34], [-0.7, 0.91, 27.41], [-0.62, 2.37, 26.42], [-0.68, 5.11, 26.47], [-2.33, 3.82, 26.08], [-5.88, 3.62, 26.26], [-4.48, 5.16, 27.04], [-3.96, 2.47, 26.0], [-4.27, 0.67, 25.89], [-3.01, 5.67, 24.96], [-5.66, 0.68, 25.01]], "relaxed_positions_A": [[-8.11, 5.24, 6.72], [-5.88, 1.01, 7.13], [-8.11, 2.3, 7.65], [-8.4, 3.98, 7.84], [-5.61, 4.01, 8.18], [-7.91, 4.43, 9.54], [-6.13, 4.56, 9.8], [-5.83, 0.57, 9.89], [-8.19, 1.8, 10.61], [-5.78, 3.5, 11.11], [-8.02, 0.64, 12.98], [-5.63, 4.67, 13.46], [-7.99, 3.45, 14.11], [-7.7, 1.75, 14.26], [-5.92, 1.65, 14.58], [-8.21, 1.2, 15.9], [-5.4, 1.1, 16.22], [-5.69, 5.1, 16.37], [-7.93, 3.88, 17.03], [-5.72, 2.21, 17.5], [-8.1, 4.92, 19.46], [-5.92, 0.95, 19.76], [-8.11, 2.15, 20.55], [-8.4, 3.83, 20.76], [-5.55, 3.69, 21.12], [-7.82, 4.37, 22.37], [-6.05, 4.53, 22.64], [-5.77, 0.5, 22.35], [-8.02, 1.61, 23.44], [-5.77, 3.55, 24.06], [-3.52, 5.24, 6.72], [-1.29, 1.01, 7.13], [-3.52, 2.3, 7.65], [-3.81, 3.98, 7.84], [-1.01, 4.01, 8.18], [-3.31, 4.43, 9.54], [-1.53, 4.56, 9.8], [-1.24, 0.57, 9.89], [-3.6, 1.8, 10.61], [-1.19, 3.5, 11.11], [-3.42, 0.64, 12.98], [-1.04, 4.67, 13.46], [-3.4, 3.45, 14.11], [-3.11, 1.75, 14.26], [-1.32, 1.65, 14.58], [-3.62, 1.2, 15.9], [-0.81, 1.1, 16.22], [-1.1, 5.1, 16.37], [-3.34, 3.88, 17.03], [-1.13, 2.21, 17.5], [-3.59, 5.04, 19.38], [-1.21, 0.93, 19.82], [-3.41, 2.23, 20.31], [-3.83, 3.87, 20.6], [-0.91, 3.86, 21.22], [-3.33, 4.44, 22.23], [-1.6, 4.58, 22.72], [-1.25, 0.56, 22.6], [-3.65, 1.75, 23.05], [-1.43, 3.48, 24.05], [-12.7, 5.24, 6.72], [-10.48, 1.01, 7.13], [-12.71, 2.3, 7.65], [-13.0, 3.98, 7.84], [-10.2, 4.01, 8.18], [-12.5, 4.43, 9.54], [-10.72, 4.56, 9.8], [-10.43, 0.57, 9.89], [-12.78, 1.8, 10.61], [-10.38, 3.5, 11.11], [-12.61, 0.64, 12.98], [-10.23, 4.67, 13.46], [-12.59, 3.45, 14.11], [-12.29, 1.75, 14.26], [-10.51, 1.65, 14.58], [-12.81, 1.2, 15.9], [-10.0, 1.1, 16.22], [-10.29, 5.1, 16.37], [-12.52, 3.88, 17.03], [-10.31, 2.21, 17.5], [-12.67, 4.95, 19.52], [-10.43, 0.94, 19.91], [-12.67, 2.16, 20.58], [-12.92, 3.85, 20.82], [-10.15, 3.92, 21.2], [-12.36, 4.31, 22.49], [-10.59, 4.62, 22.82], [-10.39, 0.62, 22.62], [-12.93, 1.75, 23.35], [-9.96, 3.62, 24.12], [-8.89, 0.72, 45.05], [-6.19, 0.73, 45.09], [-7.52, 0.72, 44.19], [-7.52, 2.27, 43.16], [-7.51, 4.85, 43.18], [-9.19, 3.57, 42.9], [-12.73, 3.56, 42.9], [-10.96, 4.88, 42.85], [-10.96, 2.25, 42.85], [-10.96, 0.71, 41.91], [-9.61, 0.71, 40.93], [-12.3, 0.72, 40.93], [-8.92, 3.56, 40.81], [-6.1, 3.58, 40.81], [-7.51, 3.57, 39.92], [-7.53, 5.05, 38.99], [-7.49, 2.08, 38.99], [-9.24, 0.72, 38.8], [-12.68, 0.72, 38.8], [-10.94, 2.09, 38.61], [-10.98, 5.05, 38.61], [-10.96, 3.57, 37.64], [-9.59, 3.62, 36.69], [-12.32, 3.51, 36.69], [-8.88, 0.66, 36.71], [-6.15, 0.78, 36.71], [-7.51, 0.72, 35.76], [-7.53, 2.2, 34.79], [-7.49, 4.93, 34.79], [-9.24, 3.57, 34.6], [-12.68, 3.57, 34.6], [-10.94, 4.94, 34.41], [-10.98, 2.2, 34.41], [-10.96, 0.72, 33.44], [-9.59, 0.77, 32.49], [-12.32, 0.66, 32.49], [-8.88, 3.51, 32.51], [-6.15, 3.63, 32.51], [-7.51, 3.57, 31.56], [-7.53, 5.05, 30.59], [-7.49, 2.08, 30.6], [-9.24, 0.72, 30.4], [-12.68, 0.72, 30.4], [-10.94, 2.09, 30.21], [-10.98, 5.05, 30.21], [-10.99, 3.56, 29.27], [-9.62, 3.38, 28.31], [-12.55, 3.47, 28.66], [-9.01, 0.75, 28.28], [-6.38, 0.83, 28.3], [-7.68, 0.79, 27.29], [-7.67, 2.3, 26.26], [-7.61, 4.92, 26.45], [-9.42, 3.73, 26.2], [-12.81, 3.84, 26.64], [-11.06, 5.05, 27.17], [-11.39, 2.39, 26.12], [-11.05, 0.64, 26.0], [-9.54, 0.55, 25.36], [-12.15, 5.61, 24.95], [-2.0, 0.72, 45.05], [-13.08, 0.73, 45.09], [-0.63, 0.72, 44.19], [-0.63, 2.27, 43.16], [-0.62, 4.85, 43.18], [-2.3, 3.57, 42.9], [-5.84, 3.56, 42.9], [-4.07, 4.88, 42.85], [-4.07, 2.25, 42.85], [-4.07, 0.71, 41.91], [-2.72, 0.71, 40.93], [-5.41, 0.72, 40.93], [-2.03, 3.56, 40.81], [-12.99, 3.58, 40.81], [-0.62, 3.57, 39.92], [-0.64, 5.05, 38.99], [-0.6, 2.08, 38.99], [-2.35, 0.72, 38.8], [-5.79, 0.72, 38.8], [-4.05, 2.09, 38.61], [-4.09, 5.05, 38.61], [-4.07, 3.57, 37.64], [-2.7, 3.62, 36.69], [-5.43, 3.51, 36.69], [-1.99, 0.66, 36.71], [-13.04, 0.78, 36.71], [-0.62, 0.72, 35.76], [-0.64, 2.2, 34.79], [-0.6, 4.93, 34.79], [-2.35, 3.57, 34.6], [-5.79, 3.57, 34.6], [-4.05, 4.94, 34.41], [-4.09, 2.2, 34.41], [-4.07, 0.72, 33.44], [-2.7, 0.77, 32.49], [-5.43, 0.66, 32.49], [-1.99, 3.51, 32.51], [-13.04, 3.63, 32.51], [-0.62, 3.57, 31.56], [-0.64, 5.05, 30.59], [-0.6, 2.08, 30.6], [-2.35, 0.72, 30.4], [-5.79, 0.72, 30.4], [-4.05, 2.09, 30.21], [-4.09, 5.05, 30.21], [-4.09, 3.56, 29.2], [-2.73, 3.59, 28.23], [-5.54, 3.35, 28.39], [-2.09, 0.85, 28.29], [-13.11, 0.81, 28.32], [-0.7, 0.9, 27.39], [-0.63, 2.36, 26.39], [-0.67, 5.1, 26.45], [-2.33, 3.81, 26.05], [-5.89, 3.64, 26.24], [-4.51, 5.18, 27.07], [-3.98, 2.48, 25.98], [-4.28, 0.67, 25.91], [-3.01, 5.65, 24.99], [-5.65, 0.68, 25.01]], "largest_force_eV_per_A": 0.057}, "notes_on_the_results": {"warnings": ["Alone, the slab of InVO₄ has states deep in its gap, as a face that isn't fully reconstructed does. Its bare levels, the dipole and the work may therefore be far from a real surface's, and so may the line-up where the crystals hardly bond.", "The joined cell has rearranged, moving an atom of O in InVO₄ by 1.3 Å, and another search could end elsewhere.", "Alone, the slab of InVO₄ has rearranged, moving an atom of O by 1.5 Å, much as in the joined cell. Its bare levels are that slab's, and the work is measured against it."]}, "run_times": ["structure search with the learned potential PET-MAD and D3 (210 atoms): 670 s on 16 vCPUs (AMD EPYC).", "r²SCAN+rVV10 potentials and edges of a bulk crystal in our DFT code, 2 runs (12 to 20 atoms): 9 to 19 s each on 16 vCPUs (AMD EPYC).", "HSE06 band edges of a bulk crystal in our DFT code (20 atoms): 12 s on 60 vCPUs (AMD EPYC).", "HSE06 band edges of a bulk crystal in our DFT code (12 atoms): 11 s on 16 vCPUs (Intel Xeon).", "r²SCAN+rVV10 relaxation of a slab in our DFT code, 3 runs (90 to 210 atoms): 102 to 891 s each on 16 vCPUs (AMD EPYC, Intel Xeon).", "r²SCAN+rVV10 single point of a slab in our DFT code, 3 runs (90 to 210 atoms): 42 to 210 s each on 16 vCPUs (AMD EPYC)."]}